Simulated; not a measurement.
{"material": "P-62m Pd₂Si(10-10) on P4₂/mnm MgH₂(100)", "family": "metals on semiconductors and insulators", "design": {"substrate": "MgH2", "film": "Pd2Si", "fit": 1}, "method": "One abrupt interface between two stoichiometric slabs in vacuum, at 0 K, with the film strained to the substrate. Indices are on the axes of each space group's standard setting. Each crystal was relaxed beforehand in r²SCAN+rVV10 in VASP. The learned potential PET-MAD ranked its faces and endings, and with D3 chose the arrangement, and but for magnetic metals and some other magnets set the film's thinning and inner displacements and each slab's far face, which DFT holds as they are. r²SCAN+rVV10 in our DFT code (PAW, 480 eV, dipole correction) relaxed up to 6 Å on each side of the interface, and the same atoms of each slab alone, for up to three pairs of endings. The values are those of the pair with the highest work of separation less the cost of its two cuts, which is the potential's less what the bare slabs gain in DFT. Band edges are those of the unstrained bulk crystals in HSE06, plus any spin–orbit shift from r²SCAN in VASP, lined up by the atoms' potentials in each slab's middle, and followed to the interface along any field there.", "check_against_measurements": {"summary": "The barriers were compared with published measurements on 249 pairs, whatever face was measured and with a pair's two barriers related by its measured gap, and were 0.45 eV off for electrons and 0.53 for holes (root mean square), with the largest misses on wide gaps. Their differences between two substrates under one metal beat predicting none, though for electrons only narrowly without the gaps of over 5 eV, but those between two metals on one substrate didn't: they were 0.44 eV off against 0.38, though 70% of those measured at 0.2 eV or more had the right sign. The works were compared with those of 62 pairs, mostly from liquid drops on ceramics or glass and then raised by 28% (the median by which the solid metals' calculated surface energies exceed their liquids' measured surface tensions), and were 0.76 J/m² too high on average, most of all on nitrides, SiC and diamond, and their differences were worse than predicting none (1.04 against 0.54 J/m²). The dipole is unchecked. Where two metals' barriers were calculated to differ by 0.65 eV or more, the measured difference was typically a third of that, so a ranking of metals is the calculation's, and may not hold in real contacts. The 25 electron barriers that were calculated at 0.6 eV or less, with 1.5 eV or more for holes, were 0.5 eV too low on average. About a fifth of the library was added after this comparison: most of its magnets, ordered alloys and semimetals, every crystal of over 24 atoms, and those with Pr, Nd or a noble gas. Eleven electron barriers with those metals, seven of them Cr's, were then 0.77 eV off, or 0.43 without Cr on BN, which was 2.2 eV too low. Three more were stopped unfinished.", "properties": {"electron barrier": {"bar": "missed, with an error in a change of substrate of 0.63 eV, against a bar of 0.40 and 1.31 for predicting no change", "least_change_taken_as_resolved": "0.65 eV"}, "hole barrier": {"bar": "missed, with an error in a change of substrate of 0.80 eV, against a bar of 0.40 and 1.71 for predicting no change", "least_change_taken_as_resolved": "0.8 eV"}}, "failed": {"a barrier's change between two metals on one substrate": "an error of 0.44 eV, against a bar of 0.40 and 0.38 for predicting no change", "work of separation": "an error in a change of 1.04 J/m², against a bar of 0.45 and 0.54 for predicting no change"}}, "known_limit": "Against measurements of liquid metals on crystals with a gap, this method's works of separation did worse than predicting no change. They are those of ideal, clean faces, and can be many times the measured ones, above all on diamond, SiC and nitrides.", "warnings": ["Nothing tests how far the two crystals would react in time, or whether this interface could be grown. Other faces, endings or oxygen contents can give very different values."], "caution": "Some of these results are doubtful; see the notes after them.", "substrate": {"formula": "MgH2", "space_group": "P4_2/mnm", "lattice_lengths_A": [4.468, 4.468, 2.988], "face": "(100)", "cells_in_the_ending": 1, "outer_planes_before_relaxing": "H, Mg at 0.9 Å, H at 1.7 Å, H at 2.2 Å", "on_the_relaxed_bare_face": "each element's outermost atom lies at a depth of 0.0 Å for H and 1.0 Å for Mg", "hse06_gap_eV": 4.88, "r2scan_rvv10_gap_without_spin_orbit_coupling_eV": 4.37, "spin_orbit_coupling_included": false, "bare_ionisation_energy_eV": 7.32, "bare_electron_affinity_eV": 2.44}, "film": {"formula": "Pd2Si", "space_group": "P-62m", "lattice_lengths_A": [6.466, 6.466, 3.492], "face": "(10-10)", "cells_in_the_ending": 1, "outer_planes_before_relaxing": "Pd, Si at 0.3 Å, Pd at 0.7 Å, Pd₂Si at 2.2 Å", "on_the_relaxed_bare_face": "each element's outermost atom lies at a depth of 0.0 Å for Pd and 0.3 Å for Si", "note": "The lattice lengths are the unstrained crystal's, and the bare levels the strained film's.", "bare_work_function_eV": 4.81}, "fit": "3 cells of Pd₂Si(10-10) on 5 of MgH₂(100), with [1-213] along [012], in 66.7 Å² and 216 atoms; the film is strained by +3.1% and −4.4% in the plane and +1.2% along its normal", "values": {"electron_barrier_eV": 1.76, "hole_barrier_eV": 3.12, "work_of_separation_J_per_m2": 1.56, "shortest_distance_across_A": 1.66, "interface_dipole_eV": 0.62}, "standard_errors": {}, "definitions": {"electron_barrier_eV": "The substrate's conduction edge less the Fermi level.", "hole_barrier_eV": "The Fermi level less the substrate's valence edge.", "work_of_separation_J_per_m2": "The energy to part the interface into two relaxed slabs, with the film still strained.", "shortest_distance_across_A": "The shortest distance between an atom of the substrate and one of the film.", "interface_dipole_eV": "How far joining raises the film's levels against the substrate's, from where a common vacuum level puts them."}, "search": ["the learned potential PET-MAD, with D3's dispersion, relaxed 48 placings of 3 pairs of endings, and has a work of separation of 1.75 J/m² for this one", "MgH₂ ends, before relaxing and in one cell of its face, in H, Mg at 0.9 Å, H at 1.7 Å, H at 2.2 Å", "Pd₂Si ends, before relaxing and in one cell of its face, in Pd, Si at 0.3 Å, Pd at 0.7 Å, Pd₂Si at 2.2 Å"], "other_endings": ["in the same DFT with Pd₂Si ending in Pd, Si at 0.4 Å, Pd at 0.7 Å, Pd at 1.9 Å, which ranks 0.08 J/m² behind: electron barrier 1.74 eV, hole barrier 3.14 eV, dipole +0.53 eV and work of separation 1.62 J/m², with a bare work function of 4.70 eV for Pd₂Si and Pd–H nearest across (its joined cell's furthest atom, of H, moved 1.59 Å; less sure, for a rearranged joined cell and the start of a reaction or of mixing)", "in the same DFT with Pd₂Si ending in Pd₂Si, Pd at 1.5 Å, Si at 1.9 Å, Pd at 2.2 Å, which ranks 0.19 J/m² behind: electron barrier 1.63 eV, hole barrier 3.25 eV, dipole +0.67 eV and work of separation 1.51 J/m², with a bare work function of 4.74 eV for Pd₂Si and Si–H nearest across (its joined cell's furthest atom, of H, moved 0.74 Å)"], "bonding": "shortest distance across 1.66 Å (Pd–H, the film's atom first); contacts within 1.17 times their covalent radii and 0.7 Å of both atoms' shortest: Pd–H 9.0 per nm² at 1.66–1.96 Å, Si–Mg 1.5 per nm² at 2.70 Å", "structure": {"cell_A": [[-5.975, 4.468, 0.0], [-2.988, -8.935, 0.0], [0.0, 0.0, 50.4]], "symbols": "H Mg H H Mg H H Mg H H Mg H H Mg H H Mg H H Mg H H Mg H H Mg H H Mg H H Mg H H Mg H H Mg H H Mg H H Mg H H Mg H H Mg H H Mg H H Mg H H Mg H H Mg H H Mg H H Mg H H Mg H H Mg H H Mg H H Mg H H Mg H H Mg H H Mg H H Mg H H Mg H H Mg H H Mg H H Mg H H Mg H H Mg H H Mg H H Mg H H Mg H H Mg H H Mg H H Mg H H Mg H H Mg H Pd Si Pd Pd Pd Si Pd Si Pd Pd Si Pd Pd Pd Si Pd Si Pd Pd Si Pd Pd Pd Si Pd Si Pd Pd Si Pd Pd Pd Si Pd Si Pd Pd Si Pd Pd Pd Si Pd Si Pd Pd Si Pd Pd Pd Si Pd Si Pd Pd Si Pd Pd Pd Si Pd Si Pd Pd Si Pd Pd Pd Si Pd Si Pd Pd Si Pd Pd Pd Si Pd Si Pd", "substrate_atoms": 135, "positions_from_the_learned_potential_A": [[-4.49, -3.81, 7.05], [-5.98, -4.36, 8.01], [-4.48, -0.98, 8.85], [-5.97, -3.18, 9.47], [-4.48, -2.23, 10.29], [-5.97, -1.36, 11.16], [-4.48, -3.59, 11.66], [-5.98, -4.47, 12.51], [-4.48, -0.87, 13.38], [-5.98, -3.11, 13.87], [-4.48, -2.23, 14.74], [-5.98, -1.36, 15.61], [-4.48, -3.6, 16.1], [-5.98, -4.47, 16.97], [-4.48, -0.87, 17.85], [-5.98, -3.11, 18.34], [-4.48, -2.23, 19.21], [-5.98, -1.36, 20.08], [-4.48, -3.6, 20.57], [-5.97, -4.47, 21.41], [-4.49, -0.84, 22.31], [-6.0, -3.13, 22.8], [-4.51, -2.23, 23.61], [-5.96, -1.35, 24.59], [-4.52, -3.63, 24.99], [-5.95, -4.55, 25.83], [-4.56, -1.78, 27.02], [-4.49, 0.66, 7.05], [-5.98, 0.1, 8.01], [-7.47, -5.45, 8.85], [-5.97, 1.29, 9.47], [-4.48, 2.23, 10.29], [-5.97, 3.11, 11.16], [-4.48, 0.88, 11.66], [-5.98, -0.0, 12.51], [-7.47, -5.34, 13.38], [-5.98, 1.36, 13.87], [-4.48, 2.23, 14.74], [-5.98, 3.11, 15.61], [-4.48, 0.87, 16.1], [-5.98, -0.0, 16.97], [-7.47, -5.34, 17.85], [-5.98, 1.36, 18.34], [-4.48, 2.23, 19.21], [-5.98, 3.11, 20.08], [-4.48, 0.87, 20.57], [-5.98, -0.01, 21.41], [-7.48, -5.33, 22.28], [-5.99, 1.35, 22.76], [-4.46, 2.22, 23.53], [-5.92, 2.96, 24.58], [-4.4, 0.76, 24.79], [-6.02, 0.35, 25.61], [-4.39, 3.23, 26.95], [-1.5, -3.81, 7.05], [-2.99, -4.36, 8.01], [-1.5, -0.98, 8.85], [-2.99, -3.18, 9.47], [-1.49, -2.23, 10.29], [-2.99, -1.36, 11.16], [-1.49, -3.59, 11.66], [-2.99, -4.47, 12.51], [-1.49, -0.87, 13.38], [-2.99, -3.11, 13.87], [-1.49, -2.23, 14.74], [-2.99, -1.36, 15.61], [-1.49, -3.6, 16.1], [-2.99, -4.47, 16.97], [-1.49, -0.87, 17.85], [-2.99, -3.11, 18.34], [-1.49, -2.23, 19.21], [-2.99, -1.36, 20.08], [-1.49, -3.6, 20.57], [-2.99, -4.48, 21.43], [-1.49, -0.83, 22.31], [-3.02, -3.08, 22.74], [-1.52, -2.2, 23.56], [-3.04, -1.46, 24.56], [-1.63, -3.57, 24.83], [-3.04, -4.47, 25.82], [-1.46, -1.46, 26.48], [-1.5, 0.66, 7.05], [-2.99, 0.1, 8.01], [-4.48, -5.45, 8.85], [-2.99, 1.29, 9.47], [-4.48, -6.7, 10.29], [-5.97, -5.83, 11.16], [-1.49, 0.88, 11.66], [-2.99, -0.0, 12.51], [-4.48, -5.34, 13.38], [-2.99, 1.36, 13.87], [-4.48, -6.7, 14.74], [-5.98, -5.83, 15.61], [-1.49, 0.87, 16.1], [-2.99, -0.0, 16.97], [-4.48, -5.34, 17.85], [-2.99, 1.36, 18.34], [-4.48, -6.7, 19.21], [-5.98, -5.83, 20.08], [-1.49, 0.87, 20.57], [-2.99, 0.0, 21.4], [-4.48, -5.34, 22.33], [-2.93, 1.34, 22.76], [-4.46, -6.74, 23.67], [-6.01, -5.9, 24.49], [-1.43, 0.74, 25.04], [-2.99, -0.07, 25.78], [-4.46, -5.96, 26.24], [-7.47, -3.81, 7.05], [-2.99, -8.83, 8.01], [-7.47, -0.98, 8.85], [-2.99, -7.64, 9.47], [-7.47, -2.23, 10.29], [-2.99, -5.83, 11.16], [-7.47, -3.59, 11.66], [0.0, 0.0, 12.51], [-7.47, -0.87, 13.38], [-2.99, -7.57, 13.87], [-7.47, -2.23, 14.74], [-2.99, -5.83, 15.61], [-7.47, -3.6, 16.1], [0.0, 0.0, 16.97], [-7.47, -0.87, 17.85], [-2.99, -7.57, 18.34], [-7.47, -2.23, 19.21], [-2.99, -5.83, 20.08], [-7.47, -3.6, 20.57], [-2.98, -8.92, 21.4], [-7.47, -0.87, 22.32], [-2.97, -7.61, 22.81], [-7.46, -2.25, 23.66], [-2.95, -5.85, 24.51], [-7.48, -3.67, 25.06], [-5.96, 4.32, 25.96], [-7.32, -0.94, 26.51], [-1.53, -4.51, 43.35], [-8.24, -2.31, 43.04], [-7.15, -4.48, 42.88], [-6.42, -2.21, 41.3], [-2.99, -5.34, 41.16], [-5.27, -4.5, 41.38], [-7.15, -4.47, 39.79], [-8.22, -2.31, 39.38], [-1.72, -4.14, 39.0], [-6.17, -2.71, 37.86], [-3.76, -3.8, 37.52], [-2.67, -5.97, 37.15], [-1.95, -3.69, 35.63], [-7.44, -3.91, 35.63], [-6.74, -1.57, 35.63], [-2.67, -5.97, 34.12], [-6.74, -5.28, 33.74], [-6.17, -2.71, 33.41], [-1.7, -4.16, 32.25], [-8.21, -2.31, 31.9], [-7.17, -4.43, 31.41], [-6.34, -2.22, 29.85], [-2.97, -5.39, 30.12], [-5.24, -4.48, 29.89], [-7.19, -4.5, 28.26], [-8.25, -2.37, 28.28], [-7.38, -0.12, 27.94], [-4.52, -6.0, 43.35], [-2.26, 0.67, 43.04], [-1.17, -1.5, 42.88], [-3.43, -8.17, 41.3], [-2.99, 2.11, 41.16], [-5.27, 2.94, 41.38], [-1.18, -1.49, 39.79], [-2.25, 0.67, 39.38], [-4.71, -5.63, 39.0], [-3.18, -8.66, 37.86], [-6.74, -5.29, 37.52], [-2.67, 1.48, 37.15], [-4.93, -5.18, 35.63], [-1.46, -0.93, 35.63], [-3.75, -7.52, 35.63], [-2.67, 1.48, 34.12], [-6.74, 2.16, 33.74], [-3.18, -8.66, 33.41], [-4.73, -5.62, 32.27], [-2.26, 0.7, 31.9], [-1.18, -1.5, 31.5], [-3.52, -8.21, 29.94], [-3.05, 2.16, 30.09], [-5.37, 2.95, 29.9], [-1.36, -1.45, 28.14], [-2.39, 0.75, 28.29], [-4.48, -5.9, 27.89], [-4.52, 1.45, 43.35], [-5.25, -0.82, 43.04], [-4.16, -2.99, 42.88], [-3.43, -0.72, 41.3], [-5.97, 0.62, 41.16], [-2.28, -3.01, 41.38], [-4.16, -2.98, 39.79], [-5.24, -0.82, 39.38], [-4.71, 1.82, 39.0], [-3.18, -1.22, 37.86], [-6.74, 2.16, 37.52], [-5.65, -0.01, 37.15], [-4.93, 2.27, 35.63], [-4.45, -2.42, 35.63], [-3.75, -0.08, 35.63], [-5.65, -0.01, 34.12], [-3.76, -3.79, 33.74], [-3.18, -1.22, 33.41], [-4.72, 1.86, 32.3], [-5.24, -0.85, 31.91], [-4.15, -3.0, 31.47], [-3.39, -0.74, 30.05], [-5.88, 0.6, 30.12], [-2.21, -3.05, 29.92], [-4.02, -3.04, 28.29], [-5.05, -0.77, 28.23], [-4.65, 1.55, 27.78]], "relaxed_positions_A": [[-4.49, -3.81, 7.05], [-5.98, -4.36, 8.01], [-4.48, -0.98, 8.85], [-5.97, -3.18, 9.47], [-4.48, -2.23, 10.29], [-5.97, -1.36, 11.16], [-4.48, -3.59, 11.66], [-5.98, -4.47, 12.51], [-4.48, -0.87, 13.38], [-5.98, -3.11, 13.87], [-4.48, -2.23, 14.74], [-5.98, -1.36, 15.61], [-4.48, -3.6, 16.1], [-5.98, -4.47, 16.97], [-4.48, -0.87, 17.85], [-5.98, -3.11, 18.34], [-4.48, -2.23, 19.21], [-5.98, -1.36, 20.08], [-4.48, -3.6, 20.57], [-5.97, -4.47, 21.44], [-4.49, -0.86, 22.33], [-5.99, -3.1, 22.81], [-4.51, -2.24, 23.68], [-5.95, -1.33, 24.61], [-4.52, -3.65, 25.03], [-5.95, -4.56, 25.94], [-4.47, -1.89, 27.13], [-4.49, 0.66, 7.05], [-5.98, 0.1, 8.01], [-7.47, -5.45, 8.85], [-5.97, 1.29, 9.47], [-4.48, 2.23, 10.29], [-5.97, 3.11, 11.16], [-4.48, 0.88, 11.66], [-5.98, 0.0, 12.51], [-7.47, -5.34, 13.38], [-5.98, 1.36, 13.87], [-4.48, 2.23, 14.74], [-5.98, 3.11, 15.61], [-4.48, 0.87, 16.1], [-5.98, 0.0, 16.97], [-7.47, -5.34, 17.85], [-5.98, 1.36, 18.34], [-4.48, 2.23, 19.21], [-5.98, 3.11, 20.08], [-4.48, 0.87, 20.57], [-5.98, -0.0, 21.44], [-7.47, -5.33, 22.29], [-6.0, 1.4, 22.74], [-4.47, 2.24, 23.59], [-5.93, 3.0, 24.63], [-4.45, 0.75, 24.78], [-6.02, 0.34, 25.73], [-4.4, 3.23, 27.02], [-1.5, -3.81, 7.05], [-2.99, -4.36, 8.01], [-1.5, -0.98, 8.85], [-2.99, -3.18, 9.47], [-1.49, -2.23, 10.29], [-2.99, -1.36, 11.16], [-1.49, -3.59, 11.66], [-2.99, -4.47, 12.51], [-1.49, -0.87, 13.38], [-2.99, -3.11, 13.87], [-1.49, -2.23, 14.74], [-2.99, -1.36, 15.61], [-1.49, -3.6, 16.1], [-2.99, -4.47, 16.97], [-1.49, -0.87, 17.85], [-2.99, -3.11, 18.34], [-1.49, -2.23, 19.21], [-2.99, -1.36, 20.08], [-1.49, -3.6, 20.57], [-2.99, -4.48, 21.46], [-1.49, -0.84, 22.32], [-3.01, -3.06, 22.76], [-1.51, -2.18, 23.64], [-3.04, -1.41, 24.6], [-1.61, -3.58, 24.89], [-3.05, -4.46, 25.95], [-1.44, -1.39, 26.61], [-1.5, 0.66, 7.05], [-2.99, 0.1, 8.01], [-4.48, -5.45, 8.85], [-2.99, 1.29, 9.47], [-4.48, -6.7, 10.29], [-5.97, -5.83, 11.16], [-1.49, 0.88, 11.66], [-2.99, 0.0, 12.51], [-4.48, -5.34, 13.38], [-2.99, 1.36, 13.87], [-4.48, -6.7, 14.74], [-5.98, -5.83, 15.61], [-1.49, 0.87, 16.1], [-2.99, 0.0, 16.97], [-4.48, -5.34, 17.85], [-2.99, 1.36, 18.34], [-4.48, -6.7, 19.21], [-5.98, -5.83, 20.08], [-1.49, 0.87, 20.57], [-2.99, 0.01, 21.43], [-4.48, -5.34, 22.34], [-2.94, 1.38, 22.76], [-4.46, -6.72, 23.73], [-6.02, -5.87, 24.53], [-1.44, 0.73, 25.05], [-3.02, -0.01, 25.85], [-4.48, -5.96, 26.29], [-7.47, -3.81, 7.05], [-2.99, -8.83, 8.01], [-7.47, -0.98, 8.85], [-2.99, -7.64, 9.47], [-7.47, -2.23, 10.29], [-2.99, -5.83, 11.16], [-7.47, -3.59, 11.66], [0.0, 0.0, 12.51], [-7.47, -0.87, 13.38], [-2.99, -7.57, 13.87], [-7.47, -2.23, 14.74], [-2.99, -5.83, 15.61], [-7.47, -3.6, 16.1], [0.0, 0.0, 16.97], [-7.47, -0.87, 17.85], [-2.99, -7.57, 18.34], [-7.47, -2.23, 19.21], [-2.99, -5.83, 20.08], [-7.47, -3.6, 20.57], [-2.99, -8.91, 21.44], [-7.46, -0.88, 22.33], [-2.98, -7.57, 22.81], [-7.46, -2.24, 23.73], [-2.96, -5.8, 24.53], [-7.48, -3.66, 25.09], [-5.96, 4.38, 26.12], [-7.34, -1.0, 26.58], [-1.53, -4.54, 43.44], [-8.24, -2.34, 43.13], [-7.14, -4.51, 42.97], [-6.42, -2.24, 41.39], [-2.98, -5.37, 41.25], [-5.27, -4.53, 41.47], [-7.15, -4.5, 39.89], [-8.22, -2.34, 39.47], [-1.72, -4.17, 39.09], [-6.16, -2.74, 37.95], [-3.75, -3.83, 37.62], [-2.66, -6.0, 37.24], [-1.94, -3.72, 35.73], [-7.43, -3.94, 35.73], [-6.74, -1.6, 35.72], [-2.66, -6.0, 34.21], [-6.74, -5.31, 33.84], [-6.17, -2.74, 33.5], [-1.71, -4.17, 32.33], [-8.22, -2.34, 32.0], [-7.18, -4.45, 31.49], [-6.36, -2.26, 29.93], [-2.97, -5.44, 30.19], [-5.24, -4.54, 29.99], [-7.13, -4.57, 28.36], [-8.21, -2.42, 28.34], [-7.36, -0.17, 28.02], [-4.52, -6.03, 43.44], [-2.26, 0.64, 43.13], [-1.17, -1.53, 42.97], [-3.43, -8.2, 41.39], [-2.98, 2.08, 41.25], [-5.27, 2.91, 41.47], [-1.17, -1.52, 39.89], [-2.25, 0.64, 39.47], [-4.7, -5.66, 39.09], [-3.18, -8.69, 37.95], [-6.74, -5.31, 37.62], [-2.66, 1.45, 37.24], [-4.93, -5.21, 35.73], [-1.46, -0.96, 35.73], [-3.75, -7.55, 35.72], [-2.66, 1.45, 34.21], [-6.74, 2.13, 33.84], [-3.18, -8.69, 33.5], [-4.74, -5.63, 32.36], [-2.26, 0.67, 32.0], [-1.17, -1.52, 31.58], [-3.51, -8.24, 30.01], [-3.04, 2.11, 30.17], [-5.35, 2.9, 29.98], [-1.34, -1.55, 28.29], [-2.41, 0.64, 28.4], [-4.46, -6.03, 27.96], [-4.52, 1.42, 43.44], [-5.25, -0.85, 43.13], [-4.16, -3.02, 42.97], [-3.43, -0.75, 41.39], [-5.97, 0.59, 41.25], [-2.28, -3.04, 41.47], [-4.16, -3.01, 39.89], [-5.23, -0.85, 39.47], [-4.7, 1.79, 39.09], [-3.18, -1.25, 37.95], [-6.74, 2.13, 37.62], [-5.65, -0.04, 37.24], [-4.93, 2.24, 35.73], [-4.45, -2.45, 35.73], [-3.75, -0.11, 35.72], [-5.65, -0.04, 34.21], [-3.75, -3.82, 33.84], [-3.18, -1.25, 33.5], [-4.71, 1.85, 32.38], [-5.25, -0.88, 32.01], [-4.16, -3.03, 31.55], [-3.39, -0.77, 30.17], [-5.88, 0.55, 30.2], [-2.2, -3.11, 30.03], [-4.03, -3.1, 28.43], [-5.01, -0.84, 28.31], [-4.62, 1.47, 27.85]], "largest_force_eV_per_A": 0.046}, "notes_on_the_results": {"warnings": ["The crystals have begun to react or mix, and the values include that. These atoms have lost at least half of their shortest bonds to their own crystal, and are bonded to the other: 1 H of MgH₂ (from Mg to Pd)."]}, "run_times": ["structure search with the learned potential PET-MAD and D3 (216 atoms): 599 s on 16 vCPUs (AMD EPYC).", "r²SCAN+rVV10 potentials and edges of a bulk crystal in our DFT code (6 atoms): 4 s on 16 vCPUs (AMD EPYC).", "HSE06 band edges of a bulk crystal in our DFT code (6 atoms): 4 s on 16 vCPUs (AMD EPYC).", "r²SCAN+rVV10 relaxation of a slab in our DFT code, 7 runs (81 to 216 atoms): 40 to 801 s each on 16 vCPUs (AMD EPYC).", "r²SCAN+rVV10 single point of a slab in our DFT code, 7 runs (81 to 216 atoms): 108 to 767 s each on 16 vCPUs (AMD EPYC)."]}